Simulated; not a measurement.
{"material": "amorphous Si₅₈Al₂₄La₉Ta₉ oxynitride with 27% N", "family": "silicate, aluminate and oxynitride glasses", "design": {"Al": 24, "Mg": 0, "Sr": 0, "La": 9, "Y": 0, "Sc": 0, "Ta": 9, "Ti": 0, "nitrogen": 27}, "nominal_atomic_percent": {"Si": 21.83, "Al": 9.04, "La": 3.39, "Ta": 3.39, "O": 45.52, "N": 16.84}, "method": "One small cell of this glass, which a learned potential quenched from the melt. r²SCAN in the DFT code relaxed the atoms without spin, in a cell whose volume the potential had set, and HSE06 was run on the result. A gap lies between a cell's highest filled and lowest empty levels at Γ, so tail and defect states count. The formation energy is from the elements' crystals and O₂ and N₂ molecules, with no correction. The quench is many orders of magnitude faster than any real melt's, and the glass has no hydrogen or pores, so a deposited film may be denser or lighter. This composition may crystallise, unmix or lose nitrogen when it is really melted.", "check_against_measurements": "None of these values has been checked against measurements.", "atoms_in_the_cell": {"Al": 7, "La": 2, "N": 14, "O": 36, "Si": 18, "Ta": 3}, "shows_crystalline_order": false, "formation_energy_ev_per_atom": -2.395, "r2scan_gap_ev": 2.503, "hse06_gap_ev": 3.514, "relaxation": {"converged": true, "steps": 12, "energy_change_ev": -0.222, "largest_force_left_ev_per_angstrom": 0.042}, "structure_from_the_learned_potential": {"cubic_cell_side_angstrom": 10.186, "positions_angstrom": {"Al": [[4.793, 3.199, 4.874], [7.931, 9.39, 6.341], [10.036, 4.328, 1.681], [5.983, 1.547, 7.045], [3.251, 0.894, 5.345], [7.885, 5.673, 5.761], [9.569, 7.385, 1.041]], "La": [[5.606, 5.895, 3.337], [1.17, 9.476, 2.653]], "N": [[7.765, 9.946, 9.68], [4.211, 2.163, 6.432], [6.427, 7.975, 2.497], [6.426, 2.554, 4.187], [8.803, 7.471, 9.526], [8.451, 8.73, 4.692], [6.932, 5.58, 7.414], [8.43, 3.414, 2.038], [2.715, 4.491, 7.688], [2.448, 0.482, 0.871], [1.207, 7.755, 0.625], [2.827, 2.005, 8.934], [1.206, 3.877, 0.314], [4.281, 6.993, 6.908]], "O": [[3.934, 7.795, 1.382], [1.03, 3.966, 3.321], [4.75, 4.761, 5.725], [9.544, 8.304, 6.901], [2.596, 5.997, 2.51], [9.627, 5.944, 1.903], [0.318, 9.691, 8.97], [6.064, 7.752, 9.958], [3.646, 3.806, 3.624], [6.511, 2.064, 0.744], [5.999, 4.566, 1.649], [0.604, 5.821, 8.727], [9.31, 2.498, 4.345], [7.44, 4.111, 9.646], [5.297, 9.975, 0.721], [7.072, 2.863, 7.282], [4.489, 0.794, 4.08], [0.934, 8.219, 4.512], [2.403, 5.58, 5.135], [9.71, 1.763, 9.534], [0.602, 1.717, 2.192], [3.513, 9.033, 8.613], [3.219, 9.526, 6.083], [7.648, 4.724, 4.333], [5.058, 3.709, 8.563], [8.57, 0.513, 7.328], [1.822, 7.605, 7.339], [6.472, 0.321, 5.797], [6.837, 8.306, 7.571], [7.095, 0.197, 3.159], [9.049, 8.754, 2.089], [2.974, 5.835, 10.035], [6.562, 6.928, 5.355], [5.554, 0.915, 8.716], [1.707, 1.483, 4.558], [9.499, 6.222, 5.502]], "Si": [[2.586, 6.854, 1.052], [6.111, 0.897, 4.225], [7.097, 3.602, 0.978], [1.86, 4.938, 9.212], [7.401, 8.284, 9.206], [9.148, 0.414, 8.813], [3.229, 8.341, 7.143], [6.638, 4.113, 8.221], [7.759, 8.871, 3.137], [3.444, 5.495, 6.433], [5.468, 8.325, 1.182], [6.01, 6.909, 6.897], [2.41, 4.86, 3.668], [3.695, 3.083, 7.868], [7.943, 3.244, 3.696], [0.617, 2.354, 3.704], [6.465, 0.722, 10.103], [9.786, 7.8, 5.291]], "Ta": [[0.355, 7.748, 8.606], [1.243, 1.962, 0.164], [3.649, 0.384, 9.634]]}}, "structure_relaxed_by_dft": {"cubic_cell_side_angstrom": 10.186, "positions_angstrom": {"Al": [[4.81, 3.253, 4.934], [7.921, 9.404, 6.283], [9.984, 4.344, 1.663], [5.995, 1.555, 7.038], [3.244, 0.928, 5.368], [7.853, 5.645, 5.73], [9.608, 7.385, 1.045]], "La": [[5.589, 5.906, 3.294], [1.172, 9.443, 2.691]], "N": [[7.789, 9.949, 9.671], [4.221, 2.19, 6.452], [6.493, 7.97, 2.439], [6.395, 2.54, 4.197], [8.796, 7.466, 9.514], [8.457, 8.721, 4.649], [6.938, 5.563, 7.402], [8.411, 3.384, 2.036], [2.736, 4.516, 7.743], [2.386, 0.432, 0.812], [1.236, 7.772, 0.84], [2.842, 2.035, 8.988], [1.207, 3.913, 0.321], [4.288, 7.034, 6.925]], "O": [[3.99, 7.774, 1.433], [1.022, 4.007, 3.354], [4.746, 4.788, 5.793], [9.492, 8.221, 6.841], [2.66, 5.973, 2.556], [9.497, 5.93, 1.879], [0.32, 9.599, 8.909], [6.043, 7.781, 9.917], [3.648, 3.802, 3.689], [6.506, 2.073, 0.684], [5.983, 4.543, 1.637], [0.618, 5.846, 8.796], [9.307, 2.503, 4.342], [7.489, 4.123, 9.655], [5.3, 9.992, 0.71], [7.093, 2.863, 7.292], [4.464, 0.736, 4.091], [0.925, 8.135, 4.48], [2.406, 5.593, 5.173], [9.792, 1.722, 9.495], [0.621, 1.789, 2.186], [3.43, 9.045, 8.641], [3.165, 9.562, 6.107], [7.581, 4.71, 4.298], [5.092, 3.703, 8.6], [8.622, 0.476, 7.298], [1.821, 7.565, 7.285], [6.464, 0.318, 5.786], [6.852, 8.306, 7.549], [7.083, 0.204, 3.145], [9.081, 8.796, 2.063], [2.994, 5.884, 10.068], [6.565, 6.923, 5.347], [5.557, 0.901, 8.682], [1.701, 1.534, 4.584], [9.468, 6.163, 5.426]], "Si": [[2.611, 6.861, 1.12], [6.081, 0.886, 4.206], [7.098, 3.602, 0.965], [1.892, 4.983, 9.253], [7.399, 8.293, 9.189], [9.192, 0.374, 8.789], [3.201, 8.361, 7.154], [6.667, 4.112, 8.24], [7.782, 8.891, 3.096], [3.442, 5.534, 6.471], [5.498, 8.334, 1.166], [6.017, 6.894, 6.883], [2.423, 4.858, 3.716], [3.722, 3.108, 7.911], [7.918, 3.225, 3.688], [0.625, 2.399, 3.723], [6.475, 0.727, 10.058], [9.754, 7.728, 5.216]], "Ta": [[0.255, 7.705, 8.466], [1.257, 1.992, 0.218], [3.642, 0.382, 9.669]]}}, "run_times": ["a learned potential's quench at 7 K/ps in LAMMPS, 4 melts to a run, 4 runs (398 to 399 atoms): 3,534 to 5,071 s each on 4 vCPUs (AMD EPYC).", "a learned potential's quench of 6 small cells in LAMMPS (80 atoms): 227 s on 4 vCPUs (AMD EPYC).", "r²SCAN relaxation, 6 runs (79 to 80 atoms): 36 to 95 s each on 16 vCPUs (Intel Xeon).", "r²SCAN single point, 6 runs (79 to 80 atoms): 11 to 16 s each on 16 vCPUs (Intel Xeon).", "HSE06 single point, 6 runs (79 to 80 atoms): 17 to 39 s each on 16 vCPUs (Intel Xeon)."]}